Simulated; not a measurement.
{"reaction": "Si(CH3)3(NHSi(CH3)3) + SiH3NHSiH3 → Si(CH3)3(N(SiH3)2) + Si(CH3)3(NH2)", "site": "SiH3NHSiH3 stands for an imide bridge. The surface is silicon nitride.", "what": "Exchange. It breaks Si–N and H–N, and makes Si–N and H–N.", "about": "In area-selective deposition, unwanted growth often starts at a few sites or flaws of the surface that should stay bare. This is one first reaction at such a site, of a precursor, a fragment of one, an inhibitor, a co-reactant or a by-product. The second reactant is a small molecule that stands for one site of a surface, and its other groups only cap the bonds that would go on into the solid. It's free in the gas, so it lacks the solid's stiffness, crowding and neighbouring sites, and a cap that bends round and binds can set a value or a trend. Each molecule is taken as a monomer, though some dimerise, as many of Al's do. The entropies and rates are those of two free molecules, so they don't give a chance of sticking to a surface. The reaction was listed by rule, so the same pair may react faster in another way, and its molecules may never have been made. A complex may be held by a cap, and needn't be the lowest. Formulas show which atoms were joined at the start, and no multiple bonds.", "method": {"program": "PySCF 2.15.1, in Gaussian basis sets with density fitting. Elements beyond Kr have scalar-relativistic core potentials, and lighter ones no relativity.", "search": "The learned potential OrbMol-v2 searched each molecule's shapes, conformers and spins. It sought the path from random guesses with the bonds half made, and by drawing the free molecules together, and followed each saddle down on both sides. Isomers of one complex are taken to interconvert freely.", "structures": "The lowest few forms of each molecule and the lowest path's saddles were relaxed in ωB97X-D3(BJ), in def2-TZVP with def2-SVP on C and H. So were that path's intermediates, and the reactants' complex and the deepest one where the potential binds them by over 34 kJ/mol, in one whole spin. That functional also gave the harmonic vibrations (by finite differences), the dipoles, the Mayer bond orders and the Hirshfeld charges, whose free atoms are spherical, spin-restricted Hartree–Fock ones.", "energies": "Single points on those structures in def2-TZVPD, with no counterpoise correction. ωB97M-V is the main method, and each molecule has the spin that is lowest in it. Open shells are unrestricted, and so is a singlet saddle, pair's complex or molecule with a partly filled d shell, where ωB97X-D3(BJ) finds that lower. Those states were tested for stability only in that functional, from which the others start. The d⁰ molecules of Cr, Ru and Os were tested too, unless a doubt says otherwise, but are taken as open shells only where all four functionals prefer that by 8 kJ/mol or more, since exact exchange favours it. Other singlet molecules are restricted and untested. r²SCAN has no exact exchange, and usually puts barriers too low. Spin–orbit coupling is left out, but for the levels of free O, OH and halogen atoms, which are from separate first-order PBE0 runs in our DFT code.", "thermal_terms": "Ideal gases at 1 bar, of rigid rotors with unscaled harmonic vibrations, each in one conformer. The entropy of modes under about 100 cm⁻¹ is damped by Grimme's formula. All the methods share these terms.", "rates": "Transition-state theory from the free reactants over each saddle, with Eckart's tunnelling. That is in series with their meeting, as hard spheres 5 Å across, and with the products' parting, by detailed balance with such a meeting (or for a single product, with its falling apart at kT/h). They're forward rates, in the limit of high pressure, with any complex in a steady state. An error of 10 kJ/mol changes one eightfold at 300 °C. The shared entropies' error can be tenfold too, and isn't in the spread."}, "known_errors": ["Against measurements on small molecules, ωB97M-V missed three of our five marks. Its reaction enthalpies are off by 7 kJ/mol on average (8%) in 27 cases with no transition metal, which passed, and by 20 (24%) in 14 with one, which missed. Its 16 rates of abstraction are off threefold on average, which passed. Its 12 other rates are off twentyfold, and their changes between like cases by 106%, which missed. The worst are its only two of transition metals: Ti(NMe2)4 with NH3 is ten million times too slow, for no known reason, and Fe(CO)4 with H2, which changes spin, 20,000 times too fast. Its 20 activation energies are off by 7 kJ/mol (42%), which missed. In that order CCSD(T), which lacks that Ti case, is off by 6%, 16%, elevenfold, eightfold and 21%. Four more cases have no calculated rate. Nearly all the rates are of silanes and germanes, and none is of Mo, W, Ru, Rh or Ir, nor of an exchange between centres, a silylation, an addition to an oxo or a transfer of O.", "In 47 random cases with a rate, most of them small, a separate search from other random starts gave one over ten times higher in 1 (2%), by 300,000 times, and over ten times lower in 2.", "DFT refines only the potential's lowest saddle for a stage, unless that fails. ", "No site's model was checked against a measurement on a surface. So a small difference between two sites may be chance."], "molecules": {"Si(CH3)3(NHSi(CH3)3)": {"spin": "singlet", "reacting_bonds": ["Si–N 1.73 Å, order 1.08"], "charges_e": ["Si +0.42"], "dipole_D": 0.46, "symmetry_number": 2}, "SiH3NHSiH3": {"spin": "singlet", "reacting_bonds": ["H–N 1.01 Å, order 0.91"], "dipole_D": 0.92, "symmetry_number": 2}, "Si(CH3)3(N(SiH3)2)": {"spin": "singlet", "reacting_bonds": ["Si–N 1.75 Å, order 0.99"], "charges_e": ["Si +0.43"], "dipole_D": 1.26, "symmetry_number": 1}, "Si(CH3)3(NH2)": {"spin": "singlet", "reacting_bonds": ["H–N 1.01 Å, order 0.95"], "dipole_D": 0.75, "symmetry_number": 1}}, "reaction_enthalpy_at_298_K_kJ_mol": {"ωB97M-V": -3.6, "PW6B95-D3(BJ)": -4.0, "PBE0-D3(BJ)": -4.6, "r²SCAN-D4": -4.1, "range": "1.0 kJ/mol, of values near zero", "signs": "agree"}, "of_which_zero_point_kJ_mol": 1.6, "reaction_entropy_at_298_K_J_mol_K": 4.0, "ωB97M-V_reaction_free_energy_at_1_bar_kJ_mol": {"100 °C": -5.7, "200 °C": -7.1, "300 °C": -8.6, "400 °C": -10.3}, "paths": [{"whole_spin": "singlet", "tries": 176, "path": "The lowest found. A lower one may exist.", "stages": [{"saddle_between": "the reactants' complex and the products' complex, by descents on the potential, whose saddle is like this one", "imaginary_mode_cm-1": "174i", "enthalpy_over_the_free_reactants_at_298_K_kJ_mol": {"ωB97M-V": 132.6, "PW6B95-D3(BJ)": 127.5, "PBE0-D3(BJ)": 124.4, "r²SCAN-D4": 130.4, "range": "8.2 kJ/mol, 6% of their mean size", "signs": "agree"}, "of_which_zero_point_kJ_mol": 13.1, "entropy_at_298_K_J_mol_K": -221.4, "parting": ["Si–N 1.92 Å, order 0.75", "H–N 1.86 Å, order 0.08"], "forming": ["Si–N 2.30 Å, order 0.42", "H–N 1.04 Å, order 0.84"], "charge_on_the_first_reactants_atoms_e": 0.37, "structure_Å": "C 0.00 0.00 0.00; H -0.75 -0.65 0.49; H -0.46 0.99 -0.14; H 0.82 0.14 0.73; Si 0.72 -0.77 -1.61; C 1.92 0.55 -2.14; H 2.85 0.08 -2.50; H 2.16 1.22 -1.30; H 1.54 1.18 -2.96; C 1.40 -2.37 -0.89; H 2.29 -2.70 -1.42; H 1.64 -2.22 0.18; H 0.66 -3.18 -0.94; N -1.03 -0.89 -2.39; H -1.53 -1.58 -1.83; Si -2.13 0.52 -2.70; C -1.18 2.10 -2.84; H -0.60 2.34 -1.94; H -1.90 2.92 -3.01; H -0.49 2.08 -3.71; C -2.96 0.11 -4.32; H -2.22 0.03 -5.13; H -3.52 -0.84 -4.26; H -3.67 0.91 -4.60; C -3.35 0.55 -1.30; H -4.09 1.35 -1.47; H -2.86 0.74 -0.33; H -3.91 -0.40 -1.23; Si 0.93 -3.40 -3.86; H 2.09 -4.18 -3.34; H -0.27 -3.92 -3.10; H 0.73 -3.83 -5.27; N 1.03 -1.72 -3.68; H -0.74 -1.35 -3.27; Si 1.39 -0.74 -5.02; H 0.47 0.46 -5.06; H 2.77 -0.16 -5.04; H 1.20 -1.43 -6.33"}]}], "rates": {"°C": [100, 200, 300, 400], "log10_rate_constant_cm3_per_molecule_and_s": {"ωB97M-V": [-36.5, -32.4, -29.7, -27.7], "PW6B95-D3(BJ)": [-35.8, -31.8, -29.2, -27.3], "PBE0-D3(BJ)": [-35.4, -31.5, -28.9, -27.1], "r²SCAN-D4": [-36.2, -32.1, -29.5, -27.6], "range": [1.1, 0.9, 0.8, 0.6]}, "ωB97M-V_log10_chance_per_collision": [-27.0, -22.9, -20.2, -18.3], "ωB97M-V_limited_at_300_°C_by": "a saddle", "ωB97M-V_tunnelling_factor_at_the_highest_saddle": [1.0, 1.0, 1.0, 1.0]}, "run_times": ["search over shapes, conformers and spins, with the learned potential OrbMol-v2 (28 atoms): 100 s on 16 vCPUs (AMD EPYC).", "ωB97X-D3(BJ) relaxations and vibrations, and single points in four functionals, in PySCF, 3 runs (16 to 28 atoms): 289 to 2,268 s each on 8 vCPUs (AMD EPYC, Intel Xeon).", "search over shapes, conformers and spins, with the learned potential OrbMol-v2, 3 runs (10 to 22 atoms): 15 to 39 s each on 4 vCPUs (AMD EPYC, Intel Xeon).", "ωB97X-D3(BJ) relaxations and vibrations, and single points in four functionals, in PySCF (10 atoms): 154 s on 4 vCPUs (Intel Xeon).", "search for a reaction's path, with the learned potential OrbMol-v2, 2 runs (38 atoms): 1,884 to 3,470 s each on 16 vCPUs (AMD EPYC).", "ωB97X-D3(BJ) saddle search and vibrations, and single points in four functionals, in PySCF (38 atoms): 6,237 s on 16 vCPUs (Intel Xeon)."]}